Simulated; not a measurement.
{"material": "I4₁md NbP(001) on R-3c AlF₃(10-14)", "family": "metals on semiconductors and insulators", "design": {"substrate": "AlF3", "film": "NbP", "fit": 1}, "method": "One abrupt interface between two stoichiometric slabs in vacuum, at 0 K, with the film strained to the substrate. The bulk runs that line the slabs up are on that build too, but HSE06's edges are from an earlier one, and keep the places that they have there against the middle of r²SCAN+rVV10's gap. Indices are on the axes of each space group's standard setting. Each crystal was relaxed beforehand in r²SCAN+rVV10 in VASP. The learned potential PET-MAD ranked its faces and endings, and with D3 chose the arrangement, and but for magnetic metals and some other magnets set the film's thinning and inner displacements and each slab's far face, which DFT holds as they are. On earlier builds of our DFT code (PAW, 480 eV, dipole correction), r²SCAN+rVV10 first relaxed up to 6 Å on each side of the interface, and the same atoms of each slab alone, for up to three pairs of endings. The reported pair is the one that then had the highest work of separation less the cost of its two cuts, which is the potential's less what the bare slabs gain in DFT. The (001) of NbP is cut with its metal outermost. Wherever its bare slab's outer plane isn't yet wholly of P, the method starts that slab again with its outer bilayer slid and turned over, so that each Nb lies over an atom of P in the next bilayer, and each P over one of Nb. The film is then joined to the substrate again. PET-MAD, with D3, tries 48 placings of the two relaxed slabs as rigid bodies, and r²SCAN+rVV10 relaxes the best. That cell ends 0.18 J/m² below the first, so it's reported, and its positions from the learned potential are that placing's. In the reported joined cell, NbP's outer plane is wholly of P. The other bare slab is the search's own, and may not be its lowest. Band edges are those of the unstrained bulk crystals in HSE06, plus any spin–orbit shift, lined up by the atoms' potentials in each slab's middle, and followed to the interface along any field there.", "check_against_measurements": {"summary": "The barriers were compared with published measurements on 249 pairs, whatever face was measured and with a pair's two barriers related by its measured gap, and were 0.45 eV off for electrons and 0.53 for holes (root mean square), with the largest misses on wide gaps. Their differences between two substrates under one metal beat predicting none, though for electrons only narrowly without the gaps of over 5 eV, but those between two metals on one substrate didn't: they were 0.44 eV off against 0.38, though 70% of those measured at 0.2 eV or more had the right sign. The works were compared with those of 62 pairs, mostly from liquid drops on ceramics or glass and then raised by 28% (the median by which the solid metals' calculated surface energies exceed their liquids' measured surface tensions), and were 0.76 J/m² too high on average, most of all on nitrides, SiC and diamond, and their differences were worse than predicting none (1.04 against 0.54 J/m²). The dipole is unchecked. Where two metals' barriers were calculated to differ by 0.65 eV or more, the measured difference was typically a third of that, so a ranking of metals is the calculation's, and may not hold in real contacts. The 25 electron barriers that were calculated at 0.6 eV or less, with 1.5 eV or more for holes, were 0.5 eV too low on average. About a fifth of the library was added after this comparison: most of its magnets, ordered alloys and semimetals, every crystal of over 24 atoms, and those with Pr, Nd or a noble gas. Eleven electron barriers with those metals, seven of them Cr's, were then 0.77 eV off, or 0.43 without Cr on BN, which was 2.2 eV too low. Three more were stopped unfinished.", "properties": {"electron barrier": {"bar": "missed, with an error in a change of substrate of 0.63 eV, against a bar of 0.40 and 1.31 for predicting no change", "least_change_taken_as_resolved": "0.65 eV"}, "hole barrier": {"bar": "missed, with an error in a change of substrate of 0.80 eV, against a bar of 0.40 and 1.71 for predicting no change", "least_change_taken_as_resolved": "0.8 eV"}}, "failed": {"a barrier's change between two metals on one substrate": "an error of 0.44 eV, against a bar of 0.40 and 0.38 for predicting no change", "work of separation": "an error in a change of 1.04 J/m², against a bar of 0.45 and 0.54 for predicting no change"}}, "known_limit": "Against measurements of liquid metals on crystals with a gap, this method's works of separation did worse than predicting no change. They are those of ideal, clean faces, and can be many times the measured ones, above all on diamond, SiC and nitrides. Our DFT code often warns that a k-mesh, which is shifted off Γ, lacks the crystal's symmetry. For 107 bulk crystals with that warning, the HSE06 gaps were within 0.1 eV of VASP's. Its effect on the slabs is untested.", "warnings": ["Nothing tests how far the two crystals would react in time, or whether this interface could be grown. Other faces, endings or oxygen contents can give very different values."], "caution": "Some of these results are doubtful; see the notes after them.", "substrate": {"formula": "AlF3", "space_group": "R-3c", "lattice_lengths_A": [4.795, 4.795, 12.48], "face": "(10-14)", "cells_in_the_ending": 1, "outer_planes_before_relaxing": "F₂, Al₂F₂ at 1.5 Å, F₂ at 2.5 Å, F₂ at 3.0 Å", "on_the_relaxed_bare_face": "each element's outermost atom lies at a depth of 0.0 Å for F and 1.4 Å for Al", "hse06_gap_eV": 10.75, "r2scan_rvv10_gap_without_spin_orbit_coupling_eV": 9.23, "spin_orbit_coupling_included": false, "bare_ionisation_energy_eV": null, "bare_electron_affinity_eV": null}, "film": {"formula": "NbP", "space_group": "I4_1md", "lattice_lengths_A": [3.334, 3.334, 11.399], "face": "(001)", "cells_in_the_ending": 1, "outer_planes_before_relaxing": "Nb, P at 0.9 Å, Nb at 2.8 Å", "on_the_relaxed_bare_face": "each element's outermost atom lies at a depth of 0.0 Å for P and 0.9 Å for Nb", "note": "The lattice lengths are the unstrained crystal's, and the bare levels the strained film's.", "bare_work_function_eV": 4.59}, "fit": "6 cells of NbP(001) on 2 of AlF₃(10-14), with [1-10] along [1-210], in 66.4 Å² and 188 atoms; the film is strained by +1.7% and −2.1% in the plane and +0.3% along its normal", "values": {"electron_barrier_eV": 1.57, "hole_barrier_eV": 9.18, "work_of_separation_J_per_m2": 0.19, "shortest_distance_across_A": 3.0, "interface_dipole_eV": null}, "standard_errors": {}, "definitions": {"electron_barrier_eV": "The substrate's conduction edge less the Fermi level.", "hole_barrier_eV": "The Fermi level less the substrate's valence edge.", "work_of_separation_J_per_m2": "The energy to part the interface into two relaxed slabs, with the film still strained.", "shortest_distance_across_A": "The shortest distance between an atom of the substrate and one of the film.", "interface_dipole_eV": "How far joining raises the film's levels against the substrate's, from where a common vacuum level puts them."}, "search": ["the learned potential PET-MAD, with D3's dispersion, relaxed 32 placings of 3 pairs of endings, and has a work of separation of 1.35 J/m² for the first joined cell, against its own bare slabs", "AlF₃ ends, before relaxing and in one cell of its face, in F₂, Al₂F₂ at 1.5 Å, F₂ at 2.5 Å, F₂ at 3.0 Å", "NbP ends, before relaxing and in one cell of its face, in Nb, P at 0.9 Å, Nb at 2.8 Å"], "other_endings": ["ranked 0.14 J/m² behind, before the first pair was started again, was the pair with AlF₃ ending in F₂, Al₂F₂ at 1.0 Å, F₂ at 2.0 Å, F₂ at 2.5 Å", "ranked 0.26 J/m² behind, before the first pair was started again, was the pair with AlF₃ ending in F, F at 0.5 Å, Al₂F₂ at 1.5 Å, F₂ at 2.5 Å (the cut goes through a plane of F₂, and leaves it partly filled, with F)", "only the first pair of endings was started again, so the others' values aren't given"], "bonding": "shortest distance across 3.00 Å (P–F, the film's atom first); contacts within 1.17 times their covalent radii and 0.7 Å of both atoms' shortest: none", "structure": {"cell_A": [[4.795, 0.0, 0.0], [0.0, 13.851, 0.0], [0.0, 0.0, 50.4]], "symbols": "F F Al Al F F F F F F Al Al F F F F F F Al Al F F F F F F Al Al F F F F F F Al Al F F F F F F Al Al F F F F F F Al Al F F F F F F Al Al F F F F F F Al Al F F F F F F Al Al F F F F F F Al Al F F F F F F Al Al F F F F F F Al Al F F F F F F Al Al F F F F F F Al Al F F F F F F Al Al F F F F P Nb P Nb P Nb P Nb P Nb P Nb P Nb P Nb P Nb P Nb P Nb P Nb P Nb P Nb P Nb P Nb P Nb P Nb P Nb P Nb P Nb P Nb P Nb P Nb P Nb P Nb P Nb P Nb P Nb P Nb", "substrate_atoms": 128, "positions_from_the_learned_potential_A": [[1.8, 1.22, 7.65], [2.83, 4.64, 7.59], [2.38, 1.04, 9.18], [2.4, 4.49, 9.16], [2.9, 2.76, 9.29], [1.91, 6.23, 9.3], [0.9, 4.07, 10.03], [3.9, 0.61, 10.03], [1.41, 1.34, 10.63], [3.39, 4.79, 10.61], [0.01, 4.33, 11.59], [4.78, 0.86, 11.59], [0.51, 6.07, 11.61], [4.3, 2.6, 11.62], [3.33, 0.44, 12.56], [1.46, 3.91, 12.56], [3.84, 4.59, 13.1], [0.94, 1.13, 13.11], [2.4, 0.71, 14.09], [2.4, 4.18, 14.09], [2.88, 2.44, 14.09], [1.91, 5.91, 14.09], [0.96, 3.77, 15.08], [3.84, 0.31, 15.08], [1.44, 0.98, 15.58], [3.35, 4.44, 15.58], [4.8, 4.03, 16.58], [4.8, 0.57, 16.58], [0.48, 5.76, 16.58], [4.31, 2.3, 16.58], [3.35, 0.16, 17.58], [1.44, 3.63, 17.58], [3.84, 4.3, 18.08], [0.96, 0.83, 18.08], [2.4, 0.43, 19.07], [2.4, 3.89, 19.07], [2.88, 2.16, 19.07], [1.91, 5.62, 19.07], [0.96, 3.48, 20.07], [3.84, 0.02, 20.07], [1.44, 0.69, 20.57], [3.35, 4.15, 20.57], [4.8, 3.75, 21.57], [4.8, 0.29, 21.57], [0.48, 5.48, 21.57], [4.31, 2.02, 21.57], [3.33, 6.8, 22.54], [1.46, 3.34, 22.54], [3.87, 4.01, 23.09], [0.93, 0.55, 23.09], [2.37, 0.13, 24.06], [2.42, 3.6, 24.06], [2.89, 1.86, 24.04], [1.9, 5.32, 24.04], [0.99, 3.13, 25.01], [3.81, 6.6, 25.0], [1.47, 0.38, 25.63], [3.32, 3.85, 25.63], [0.05, 3.43, 26.48], [4.74, 13.81, 26.47], [0.5, 5.17, 26.4], [4.3, 1.71, 26.4], [0.83, 3.19, 27.9], [3.93, 13.56, 27.88], [1.8, 8.15, 7.65], [2.83, 11.57, 7.59], [2.38, 7.96, 9.18], [2.4, 11.41, 9.16], [2.9, 9.69, 9.29], [1.91, 13.15, 9.3], [0.9, 10.99, 10.03], [3.9, 7.54, 10.03], [1.41, 8.26, 10.63], [3.39, 11.72, 10.61], [0.01, 11.26, 11.59], [4.78, 7.79, 11.59], [0.51, 12.99, 11.61], [4.3, 9.52, 11.62], [3.33, 7.36, 12.56], [1.46, 10.84, 12.56], [3.84, 11.52, 13.1], [0.94, 8.05, 13.11], [2.4, 7.64, 14.09], [2.4, 11.1, 14.09], [2.88, 9.37, 14.09], [1.91, 12.83, 14.09], [0.96, 10.69, 15.08], [3.84, 7.23, 15.08], [1.44, 7.9, 15.58], [3.35, 11.37, 15.58], [4.8, 10.96, 16.58], [4.8, 7.5, 16.58], [0.48, 12.69, 16.58], [4.31, 9.23, 16.58], [3.35, 7.09, 17.58], [1.44, 10.55, 17.58], [3.84, 11.22, 18.08], [0.96, 7.76, 18.08], [2.4, 7.35, 19.07], [2.4, 10.82, 19.07], [2.88, 9.08, 19.07], [1.91, 12.55, 19.07], [0.96, 10.41, 20.07], [3.84, 6.95, 20.07], [1.44, 7.62, 20.57], [3.35, 11.08, 20.57], [4.8, 10.67, 21.57], [4.8, 7.21, 21.57], [0.48, 12.4, 21.57], [4.31, 8.94, 21.57], [3.33, 13.73, 22.54], [1.47, 10.27, 22.54], [3.87, 10.94, 23.09], [0.93, 7.48, 23.09], [2.37, 7.06, 24.06], [2.42, 10.52, 24.06], [2.89, 8.78, 24.04], [1.9, 12.24, 24.04], [0.99, 10.06, 25.01], [3.81, 13.52, 25.0], [1.47, 7.31, 25.63], [3.32, 10.78, 25.63], [0.05, 10.35, 26.48], [4.74, 6.89, 26.47], [0.5, 12.1, 26.4], [4.3, 8.63, 26.4], [0.84, 10.11, 27.9], [3.93, 6.64, 27.88], [2.37, 7.88, 42.81], [4.77, 7.88, 41.91], [1.18, 6.73, 39.98], [3.57, 6.73, 39.01], [4.77, 7.88, 37.12], [2.37, 7.88, 36.17], [1.17, 9.04, 34.28], [3.57, 9.04, 33.38], [3.57, 13.65, 30.67], [3.57, 11.34, 31.55], [2.37, 12.49, 42.81], [4.77, 12.49, 41.91], [1.18, 11.34, 39.98], [3.57, 11.34, 39.01], [4.77, 12.5, 37.12], [2.37, 12.5, 36.17], [1.17, 13.65, 34.28], [3.57, 13.65, 33.38], [3.57, 4.42, 30.67], [3.57, 6.73, 31.55], [4.77, 10.19, 42.81], [2.38, 10.19, 41.91], [3.57, 9.03, 39.98], [1.18, 9.03, 39.01], [2.37, 10.19, 37.12], [4.77, 10.19, 36.17], [3.57, 11.34, 34.28], [1.17, 11.34, 33.38], [1.17, 11.34, 30.67], [3.57, 2.11, 31.55], [2.37, 3.26, 42.81], [4.77, 3.26, 41.91], [1.18, 2.11, 39.98], [3.57, 2.11, 39.01], [4.77, 3.26, 37.12], [2.37, 3.26, 36.17], [1.17, 4.42, 34.28], [3.57, 4.42, 33.38], [1.17, 6.73, 30.67], [1.17, 9.04, 31.55], [4.77, 0.95, 42.81], [2.38, 0.95, 41.91], [3.57, 13.65, 39.98], [1.18, 13.65, 39.01], [2.37, 0.96, 37.12], [4.77, 0.96, 36.17], [3.57, 2.11, 34.28], [1.17, 2.11, 33.38], [1.17, 2.11, 30.67], [1.17, 13.65, 31.55], [4.77, 5.57, 42.81], [2.38, 5.57, 41.91], [3.57, 4.42, 39.98], [1.18, 4.42, 39.01], [2.37, 5.57, 37.12], [4.77, 5.57, 36.17], [3.57, 6.73, 34.28], [1.17, 6.73, 33.38], [3.57, 9.04, 30.67], [1.17, 4.42, 31.55]], "relaxed_positions_A": [[1.8, 1.22, 7.65], [2.83, 4.64, 7.59], [2.38, 1.04, 9.18], [2.4, 4.49, 9.16], [2.9, 2.76, 9.29], [1.91, 6.23, 9.3], [0.9, 4.07, 10.03], [3.9, 0.61, 10.03], [1.41, 1.34, 10.63], [3.39, 4.79, 10.61], [0.01, 4.33, 11.59], [4.78, 0.86, 11.59], [0.51, 6.07, 11.61], [4.3, 2.6, 11.62], [3.33, 0.44, 12.56], [1.46, 3.91, 12.56], [3.84, 4.59, 13.1], [0.94, 1.13, 13.11], [2.4, 0.71, 14.09], [2.4, 4.18, 14.09], [2.88, 2.44, 14.09], [1.91, 5.91, 14.09], [0.96, 3.77, 15.08], [3.84, 0.31, 15.08], [1.44, 0.98, 15.58], [3.35, 4.44, 15.58], [4.8, 4.03, 16.58], [4.8, 0.57, 16.58], [0.48, 5.76, 16.58], [4.31, 2.3, 16.58], [3.35, 0.16, 17.58], [1.44, 3.63, 17.58], [3.84, 4.3, 18.08], [0.96, 0.83, 18.08], [2.4, 0.43, 19.07], [2.4, 3.89, 19.07], [2.88, 2.16, 19.07], [1.91, 5.62, 19.07], [0.96, 3.48, 20.07], [3.84, 0.02, 20.07], [1.44, 0.69, 20.57], [3.35, 4.15, 20.57], [4.8, 3.75, 21.57], [4.8, 0.29, 21.57], [0.48, 5.48, 21.57], [4.31, 2.02, 21.57], [3.33, 6.81, 22.55], [1.47, 3.34, 22.55], [3.87, 4.01, 23.09], [0.93, 0.56, 23.09], [2.37, 0.13, 24.05], [2.43, 3.59, 24.07], [2.9, 1.85, 24.06], [1.9, 5.32, 24.06], [0.98, 3.14, 24.99], [3.8, 6.6, 25.02], [1.46, 0.37, 25.62], [3.34, 3.83, 25.64], [0.09, 3.43, 26.48], [4.71, 13.79, 26.46], [0.47, 5.19, 26.44], [4.33, 1.71, 26.47], [1.03, 3.19, 27.81], [3.69, 13.48, 27.72], [1.8, 8.15, 7.65], [2.83, 11.57, 7.59], [2.38, 7.96, 9.18], [2.4, 11.41, 9.16], [2.9, 9.69, 9.29], [1.91, 13.15, 9.3], [0.9, 10.99, 10.03], [3.9, 7.54, 10.03], [1.41, 8.26, 10.63], [3.39, 11.72, 10.61], [0.01, 11.26, 11.59], [4.78, 7.79, 11.59], [0.51, 12.99, 11.61], [4.3, 9.52, 11.62], [3.33, 7.36, 12.56], [1.46, 10.84, 12.56], [3.84, 11.52, 13.1], [0.94, 8.05, 13.11], [2.4, 7.64, 14.09], [2.4, 11.1, 14.09], [2.88, 9.37, 14.09], [1.91, 12.83, 14.09], [0.96, 10.69, 15.08], [3.84, 7.23, 15.08], [1.44, 7.9, 15.58], [3.35, 11.37, 15.58], [4.8, 10.96, 16.58], [4.8, 7.5, 16.58], [0.48, 12.69, 16.58], [4.31, 9.23, 16.58], [3.35, 7.09, 17.58], [1.44, 10.55, 17.58], [3.84, 11.22, 18.08], [0.96, 7.76, 18.08], [2.4, 7.35, 19.07], [2.4, 10.82, 19.07], [2.88, 9.08, 19.07], [1.91, 12.55, 19.07], [0.96, 10.41, 20.07], [3.84, 6.95, 20.07], [1.44, 7.62, 20.57], [3.35, 11.08, 20.57], [4.8, 10.67, 21.57], [4.8, 7.21, 21.57], [0.48, 12.4, 21.57], [4.31, 8.94, 21.57], [3.32, 13.73, 22.53], [1.47, 10.27, 22.54], [3.87, 10.94, 23.1], [0.93, 7.47, 23.09], [2.37, 7.06, 24.07], [2.43, 10.52, 24.06], [2.89, 8.78, 24.06], [1.9, 12.24, 24.05], [0.98, 10.06, 24.99], [3.83, 13.53, 24.96], [1.45, 7.32, 25.64], [3.35, 10.78, 25.62], [0.08, 10.34, 26.48], [4.72, 6.9, 26.5], [0.52, 12.09, 26.47], [4.27, 8.64, 26.44], [1.03, 10.01, 27.79], [3.85, 6.64, 27.88], [2.38, 7.88, 42.81], [4.78, 7.88, 41.91], [1.19, 6.73, 39.98], [3.58, 6.73, 39.0], [4.78, 7.88, 37.11], [2.38, 7.88, 36.16], [1.18, 9.03, 34.27], [3.58, 9.03, 33.36], [3.57, 13.65, 30.71], [3.57, 11.34, 31.55], [2.38, 12.49, 42.81], [4.78, 12.49, 41.91], [1.19, 11.34, 39.98], [3.58, 11.34, 39.0], [4.78, 12.5, 37.11], [2.38, 12.5, 36.16], [1.18, 13.65, 34.28], [3.58, 13.65, 33.39], [3.58, 4.41, 30.64], [3.58, 6.73, 31.52], [4.78, 10.19, 42.81], [2.38, 10.19, 41.91], [3.58, 9.03, 39.98], [1.18, 9.03, 39.0], [2.38, 10.19, 37.11], [4.78, 10.19, 36.16], [3.57, 11.34, 34.27], [1.18, 11.34, 33.38], [1.18, 11.35, 30.67], [3.58, 2.11, 31.55], [2.38, 3.26, 42.81], [4.78, 3.26, 41.91], [1.19, 2.11, 39.98], [3.58, 2.11, 39.0], [4.78, 3.26, 37.11], [2.38, 3.26, 36.16], [1.18, 4.42, 34.27], [3.58, 4.42, 33.37], [1.18, 6.73, 30.64], [1.18, 9.04, 31.53], [4.78, 0.95, 42.81], [2.38, 0.95, 41.91], [3.58, 13.65, 39.98], [1.18, 13.65, 39.0], [2.38, 0.96, 37.11], [4.78, 0.96, 36.16], [3.58, 2.12, 34.28], [1.18, 2.11, 33.38], [1.18, 2.1, 30.68], [1.18, 13.65, 31.56], [4.78, 5.57, 42.81], [2.38, 5.57, 41.91], [3.58, 4.42, 39.98], [1.18, 4.42, 39.0], [2.38, 5.57, 37.11], [4.78, 5.57, 36.16], [3.58, 6.73, 34.27], [1.18, 6.73, 33.36], [3.58, 9.04, 30.64], [1.18, 4.42, 31.53]], "largest_force_eV_per_A": 0.07}, "notes_on_the_results": {"warnings": ["The joined cell has rearranged, moving an atom of F in AlF₃ by 2.2 Å and an atom of Nb in NbP by 2.0 Å, and another search could end elsewhere.", "Alone, the slab of AlF₃ has rearranged, moving an atom of F by 1.9 Å, much as in the joined cell. Its bare levels are that slab's, and the work is measured against it.", "Alone, the slab of NbP has rearranged, moving an atom of Nb by 2.0 Å, much as in the joined cell. Its bare levels are that slab's, and the work is measured against it.", "The new slab is one more start, and not a search of the face's reconstructions, and the second joined cell is one more placing. A lower joined cell would have a higher work, and could have another line-up and dipole. The comparison with measurements had each search's own bare slabs and joined cell, so it doesn't test a work that is found this way.", "The pairs of endings were ranked before this one was started again, and another could come first if it were too. The standard errors don't allow for that, or for a tie between endings."], "why_null": "Values of bare_ionisation_energy_eV, bare_electron_affinity_eV and interface_dipole_eV that aren't known to be sound are left out."}, "run_times": ["structure search with the learned potential PET-MAD and D3 (188 atoms): 1,412 s on 16 vCPUs (AMD EPYC).", "r²SCAN+rVV10 potentials and edges of a bulk crystal in our DFT code (8 atoms): 9 s on 16 vCPUs (AMD EPYC).", "HSE06 band edges of a bulk crystal in our DFT code (8 atoms): 10 s on 16 vCPUs (Intel Xeon).", "r²SCAN+rVV10 relaxation of a slab in our DFT code, 7 runs (60 to 188 atoms): 69 to 1,883 s each on 16 vCPUs (AMD EPYC, Intel Xeon).", "r²SCAN+rVV10 single point of a slab in our DFT code, 7 runs (60 to 188 atoms): 45 to 330 s each on 16 vCPUs (AMD EPYC).", "r²SCAN+rVV10 single point of a slab in our DFT code, 2 runs (188 atoms): 99 to 119 s each on 32 vCPUs (AMD EPYC).", "r²SCAN+rVV10 single point of a slab in our DFT code (128 atoms): 75 s on 16 vCPUs (AMD EPYC).", "r²SCAN+rVV10 single point of a slab in our DFT code, 2 runs (60 atoms): 38 to 119 s each on 8 vCPUs (AMD EPYC, Intel Xeon).", "potentials and band edges of a bulk crystal in our DFT code, in r²SCAN+rVV10 (8 atoms): 8 s on 16 vCPUs (Intel Xeon).", "r²SCAN+rVV10 relaxation of a slab in our DFT code (60 atoms): 108 s on 16 vCPUs (AMD EPYC).", "search of a film's placings with the learned potential PET-MAD and D3 (188 atoms): 99 s on 16 vCPUs (AMD EPYC).", "r²SCAN+rVV10 relaxation of a slab in our DFT code (188 atoms): 179 s on 32 vCPUs (AMD EPYC).", "HSE06 band edges of AlF₃, at listed points and over the zone, in our DFT code (8 atoms): 11 s on 16 vCPUs (AMD EPYC)."]}